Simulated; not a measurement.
{"title": "Br dissolved in CoSi, between its sites and at its vacancies", "series": ["Br in silicides, at vacancies", "Br in silicides, between the sites", "Light impurities in CoSi, at Co vacancies", "Light impurities in CoSi, at Si vacancies", "Light impurities in CoSi, between the sites"], "method": "Plane-wave PAW DFT in VASP 6.6.1, in a neutral periodic cell of the ideal crystal, of fixed size, with no spin–orbit coupling. The supercells have no spin, though PBEsol tested the guest's main structures for a moment. The learned potentials PET-OMat-S 1.0 and PET-MAD-S 1.6 proposed structures and shaped the optimiser's steps, and give none of the values. r²SCAN relaxed them with quicker settings: a coarse 2×2×2 k-mesh, a smearing of 0.2 eV, a cutoff of 400 eV, and softer PAW datasets, some with fewer semicore shells. Those also gave the guest's force constants, by central differences with the host held still. Its final energies are single points at 500 eV, with the recommended or harder datasets, on a 5×5×5 mesh in the coarse mesh's density (Harris's energy), extrapolated from a smearing of 0.1 eV to none. For those each structure was given any symmetry that it had within 0.1 Å, and stretched to those datasets' lattice, which was relaxed at 800 eV. r²SCAN+rVV10, PBEsol and RPBE gave single points at those structures on the coarse mesh, stretched to each one's own lattice (for r²SCAN+rVV10 only to first order, by the pressure), and take r²SCAN's correction for the mesh and its force constants. Each relaxed its own gases and elements.", "search": "Each potential relaxed the guest from starts all over the crystal and within 2.8 Å of each vacancy, and shook the lowest forms. Forms with a neighbour of another element in the vacancy, and the guest at that neighbour's site, were also sought. r²SCAN screened the unlike low ones by single points, and relaxed the likeliest. A lower form can be missed, and the guest meets no other defect or guest. Twenty random cases were searched again, harder and from another seed but with the same potentials. They gave no lower interstitial, and one trap that was 0.04 eV lower. ", "definitions": "A solution energy is that of putting one guest atom in the crystal, in the lowest form found, and is positive where that costs energy. It's static unless it has the zero-point energies, of the guest and the gas alone. At a vacancy the guest may take the empty site or lie beside it, and the removed atom joins its own pure element (hexagonal close-packed Co; diamond-cubic Si), so those energies are lower in a crystal that is poor in that element, and the sites are not for one equilibrium. A binding energy is that gained when an interstitial guest meets a vacancy that is already there. A solubility is the guests per host atom in equilibrium with 1 bar of each named gas, for an ideal gas and guests that don't meet. Above about −2 it only says how far the guest's activity must fall for the solution to be dilute, and any compound that the guest forms with the host would cap it. Values at a temperature count the guest's own harmonic vibrations and its equivalent places, but not the host's vibrations, expansion, melting or changes of phase, which can be worth a decade or two. A relaxation volume is the defect's swelling of the crystal at a fixed shape: the rise in the cell's pressure times its volume, over the bulk modulus for an even scaling of the perfect crystal. A free crystal's can differ much where the crystal is anisotropic or its atoms shift under pressure, and a small one even in sign. The strain energy is roughly what the even swelling would release, and hasn't been taken off.", "known_errors": "We found no sound measurement for this sort of guest and host, so these values are unchecked. In tests, a still finer mesh moved solution and binding energies by up to 0.07 eV (6%) in eight cases, harder datasets at 600 eV by up to 0.04 eV (1%) in six, and a self-consistent density moved five solution energies by up to 0.03 eV (1%). Seventeen metals' vacancies were within 3% of a second program's. The fine mesh's own correction can be 0.6 eV (20 to 60%), so the other methods, which borrow it, aren't wholly independent. The cell's size wasn't tested. Relaxation volumes come from the coarse mesh, and were up to 12% off for five interstitials, and probably about 20% for copper's vacancy, though one doubtful test gave 50%.", "doubts": ["Some of these results are doubtful; see the notes after them."], "host": {"name": "CoSi", "structure": "FeSi type", "space_group": "P2_13 (198)", "r²SCAN lattice constants, Å": [4.384, 4.384, 4.384], "r²SCAN bulk modulus, under a uniform stretch with no relaxation, GPa": 252, "supercell": "128 sites, about 12 Å or more from their images", "formation energy, eV per atom": {"r²SCAN": -0.51, "r²SCAN+rVV10": -0.53, "PBEsol": -0.74, "RPBE": -0.56}, "r²SCAN mean Bader charges, e": {"Co": -0.54, "Si": 0.54}}, "forms": {"as an interstitial": {"solution energy, eV": {"from Br₂ gas": {"static": {"r²SCAN": 11.12, "r²SCAN+rVV10": 11.04, "PBEsol": 10.23, "RPBE": 10.26}, "with zero-point energies": {"r²SCAN": 11.15, "r²SCAN+rVV10": 11.07, "PBEsol": 10.27, "RPBE": 10.29}}, "from HBr, leaving H₂": {"static": {"r²SCAN": 11.66, "r²SCAN+rVV10": 11.57, "PBEsol": 10.76, "RPBE": 10.73}, "with zero-point energies": {"r²SCAN": 11.67, "r²SCAN+rVV10": 11.58, "PBEsol": 10.78, "RPBE": 10.75}}}, "agreement": "r²SCAN, r²SCAN+rVV10, PBEsol and RPBE put the static solution energy from Br₂ gas from 10.23 to 11.12 eV, a spread of 8% of r²SCAN's value.", "log₁₀ of the solubility in this form": {"under Br₂": {"100 °C": {"r²SCAN": -155.5, "r²SCAN+rVV10": -154.4, "PBEsol": -143.5, "RPBE": -143.9}, "400 °C": {"r²SCAN": -88.3, "r²SCAN+rVV10": -87.7, "PBEsol": -81.7, "RPBE": -81.9}, "800 °C": {"r²SCAN": -57.2, "r²SCAN+rVV10": -56.8, "PBEsol": -53.0, "RPBE": -53.1}}, "under HBr and H₂": {"100 °C": {"r²SCAN": -163.2, "r²SCAN+rVV10": -162.0, "PBEsol": -151.1, "RPBE": -150.7}, "400 °C": {"r²SCAN": -92.8, "r²SCAN+rVV10": -92.1, "PBEsol": -86.1, "RPBE": -85.9}, "800 °C": {"r²SCAN": -60.1, "r²SCAN+rVV10": -59.7, "PBEsol": -55.9, "RPBE": -55.8}}}, "r²SCAN's lowest form": {"form": "The guest lies 0.77 Å from the nearest site, which is one of Co. Site with no atom of its own within 0.7 Å: Co (0.8 Å from the guest). An atom of Co (2.1 Å from the guest) lies off the sites, or shares one.", "guest's nearest atoms' distances, Å": {"Co": [2.09, 2.24, 2.42], "Si": [2.26, 2.4, 2.52]}, "guest's Bader charge, e": -0.71, "guest's Bader volume, Å³": 15.3, "quanta of the guest's vibrations, meV": [24, 27, 37], "relaxation volume, Å³": 31.0, "strain energy of the fixed cell, eV": 0.56, "atoms around the guest (x y z from it, Å)": "Co 0.59 1.44 1.39; Co 0.54 -0.77 -2.03; Si 0.55 -2.05 0.79; Si -2.05 -0.82 -0.94; Co 1.71 1.40 -1.00; Si -0.47 1.44 -2.02; Si 2.30 0.33 1.54; Co -1.81 -1.71 1.29; Co 0.45 -0.84 2.71; Si 2.66 -0.88 -1.01; Si -2.68 0.55 1.22; Si 0.47 3.11 0.24; Co -2.67 1.40 -0.97; Si -0.63 1.44 2.99; Co -1.77 2.68 1.28"}}, "at the Co vacancy": {"lone vacancy's formation energy, eV": {"r²SCAN": 1.25, "r²SCAN+rVV10": 1.32, "PBEsol": 1.63, "RPBE": 1.38}, "solution energy, with the making of the vacancy, eV": {"from Br₂ gas": {"static": {"r²SCAN": 8.26, "r²SCAN+rVV10": 8.1, "PBEsol": 7.55, "RPBE": 7.78}, "with zero-point energies": {"r²SCAN": 8.28, "r²SCAN+rVV10": 8.12, "PBEsol": 7.57, "RPBE": 7.8}}, "from HBr, leaving H₂": {"static": {"r²SCAN": 8.8, "r²SCAN+rVV10": 8.64, "PBEsol": 8.08, "RPBE": 8.26}, "with zero-point energies": {"r²SCAN": 8.8, "r²SCAN+rVV10": 8.64, "PBEsol": 8.08, "RPBE": 8.26}}}, "binding energy, eV": {"static": {"r²SCAN": 4.11, "r²SCAN+rVV10": 4.25, "PBEsol": 4.31, "RPBE": 3.85}, "with zero-point energies": {"r²SCAN": 4.13, "r²SCAN+rVV10": 4.27, "PBEsol": 4.32, "RPBE": 3.87}}, "agreement": "r²SCAN, r²SCAN+rVV10, PBEsol and RPBE put the static binding energy from 3.85 to 4.31 eV, a spread of 11% of r²SCAN's value.", "log₁₀ of the vacancies per host atom that would trap half of the guests": {"100 °C": {"r²SCAN": -55.9, "r²SCAN+rVV10": -57.9, "PBEsol": -58.6, "RPBE": -52.4}, "400 °C": {"r²SCAN": -31.2, "r²SCAN+rVV10": -32.2, "PBEsol": -32.6, "RPBE": -29.2}, "800 °C": {"r²SCAN": -19.7, "r²SCAN+rVV10": -20.4, "PBEsol": -20.6, "RPBE": -18.5}}, "in r²SCAN": {"form": "The guest is on a site of Co, 0.53 Å from its centre.", "guest's nearest atoms' distances, Å": {"Si": [2.41, 2.41, 2.41, 2.67, 2.67, 2.67, 2.82], "Co": [2.52, 2.52, 2.52, 3.02, 3.02, 3.02]}, "guest's Bader charge, e": -0.77, "guest's Bader volume, Å³": 15.9, "quanta of the guest's vibrations, meV": [16, 16, 27], "relaxation volume, Å³": 14.8, "strain energy of the fixed cell, eV": 0.13, "atoms around the guest (x y z from it, Å)": "Si 0.28 -0.76 2.27; Si -2.27 0.28 0.76; Si -0.76 -2.27 -0.28; Co -1.87 -0.60 -1.57; Co -0.60 1.57 1.87; Co 1.57 -1.87 0.60; Si -0.53 2.60 -0.29; Si 0.29 -0.53 -2.60; Si 2.60 0.29 0.53; Si 1.63 1.63 -1.63; Co -0.59 1.61 -2.49; Co 1.61 2.49 0.59; Co 2.49 -0.59 -1.61; Co -0.61 -2.84 1.93; Co -2.84 -1.93 0.61; Co -1.93 -0.61 2.84"}}, "at the Si vacancy": {"lone vacancy's formation energy, eV": {"r²SCAN+rVV10": 2.9, "PBEsol": 3.14, "RPBE": 2.51}, "solution energy, with the making of the vacancy, eV": {"from Br₂ gas": {"static": {"r²SCAN": 5.65, "r²SCAN+rVV10": 5.49, "PBEsol": 4.99, "RPBE": 5.36}, "with zero-point energies": {"r²SCAN": 5.67, "r²SCAN+rVV10": 5.52, "PBEsol": 5.01, "RPBE": 5.39}}, "from HBr, leaving H₂": {"static": {"r²SCAN": 6.19, "r²SCAN+rVV10": 6.03, "PBEsol": 5.52, "RPBE": 5.84}, "with zero-point energies": {"r²SCAN": 6.2, "r²SCAN+rVV10": 6.03, "PBEsol": 5.52, "RPBE": 5.85}}}, "binding energy, eV": {"static": {"r²SCAN": 8.21, "r²SCAN+rVV10": 8.44, "PBEsol": 8.39, "RPBE": 7.4}, "with zero-point energies": {"r²SCAN": 8.22, "r²SCAN+rVV10": 8.45, "PBEsol": 8.39, "RPBE": 7.41}}, "log₁₀ of the vacancies per host atom that would trap half of the guests": {"100 °C": {"r²SCAN": -111.0, "r²SCAN+rVV10": -114.0, "PBEsol": -113.4, "RPBE": -100.0}, "400 °C": {"r²SCAN": -61.6, "r²SCAN+rVV10": -63.2, "PBEsol": -62.9, "RPBE": -55.5}, "800 °C": {"r²SCAN": -38.6, "r²SCAN+rVV10": -39.7, "PBEsol": -39.5, "RPBE": -34.8}}, "in r²SCAN": {"form": "The guest is on a site of Si, 0.1 Å from its centre.", "guest's nearest atoms' distances, Å": {"Co": [2.31, 2.31, 2.31, 2.48, 2.48, 2.48, 2.5], "Si": [2.79, 2.79, 2.79, 2.85, 2.85, 2.85]}, "guest's Bader charge, e": -0.34, "guest's Bader volume, Å³": 14.2, "quanta of the guest's vibrations, meV": [23, 23, 25], "relaxation volume, Å³": 8.5, "strain energy of the fixed cell, eV": 0.04, "atoms around the guest (x y z from it, Å)": "Co 0.84 -2.15 -0.09; Co -0.09 -0.84 2.15; Co 2.15 0.09 0.84; Co -2.34 0.10 0.81; Co 0.81 2.34 -0.10; Co -0.10 -0.81 -2.34; Co -1.44 1.44 -1.44; Si 0.81 1.48 2.22; Si -1.48 -2.22 0.81; Si 2.22 -0.81 -1.48; Si -1.48 2.31 0.76; Si -2.31 -0.76 -1.48; Si 0.76 1.48 -2.31"}}}, "notes_on_the_results": {"doubts": ["The fixed cell holds 0.56 eV of strain with the lowest interstitial, and in a larger one its energy would probably be lower by half of that or more."]}, "run_times": ["a perfect crystal, relaxed in r²SCAN in VASP, 4 runs (2 to 8 atoms): 74 to 259 s each on 32 vCPUs (AMD EPYC, Intel Xeon).", "a perfect crystal, relaxed in PBEsol in VASP, 3 runs (2 to 8 atoms): 35 to 140 s each on 32 vCPUs (AMD EPYC, Intel Xeon).", "a perfect crystal, relaxed in RPBE in VASP, 3 runs (2 to 8 atoms): 33 to 172 s each on 32 vCPUs (AMD EPYC, Intel Xeon).", "a perfect crystal, relaxed in r²SCAN+rVV10 in VASP, 3 runs (2 to 8 atoms): 77 to 322 s each on 32 vCPUs (AMD EPYC, Intel Xeon).", "a reference gas, relaxed in r²SCAN in VASP, with its vibrations, 3 runs (2 atoms): 171 to 225 s each on 16 vCPUs (AMD EPYC).", "a reference gas, relaxed in PBEsol in VASP, with its vibrations, 3 runs (2 atoms): 78 to 195 s each on 16 vCPUs (AMD EPYC).", "a reference gas, relaxed in RPBE in VASP, with its vibrations, 3 runs (2 atoms): 80 to 177 s each on 16 vCPUs (AMD EPYC).", "a reference gas, relaxed in r²SCAN+rVV10 in VASP, with its vibrations, 3 runs (2 atoms): 389 to 766 s each on 16 vCPUs (AMD EPYC).", "single points in r²SCAN and r²SCAN+rVV10 in VASP, with Bader charges by critic2, and r²SCAN's levels on the fine mesh, 11 runs (127 to 129 atoms): 2,757 to 9,083 s each on 32 vCPUs (AMD EPYC, Intel Xeon).", "a PBEsol single point in VASP, on the coarse mesh, 11 runs (127 to 129 atoms): 660 to 1,201 s each on 16 vCPUs (AMD EPYC, Intel Xeon).", "a RPBE single point in VASP, on the coarse mesh, 11 runs (127 to 129 atoms): 884 to 1,649 s each on 16 vCPUs (AMD EPYC, Intel Xeon).", "a search for forms and paths with the learned potential PET-OMat-S 1.0, which only proposes structures (129 atoms): 1,183 s on 8 vCPUs (AMD EPYC).", "a search for forms and paths with the learned potential PET-MAD-S 1.6, which only proposes structures (129 atoms): 2,250 s on 8 vCPUs (AMD EPYC).", "the choice of the next runs, with any further paths from the learned potential PET-OMat-S 1.0, 10 runs: 2 to 152 s each on 4 vCPUs (AMD EPYC, Intel Xeon).", "a r²SCAN single point in VASP, to screen a proposed structure, 71 runs (127 to 129 atoms): 794 to 2,704 s each on 16 vCPUs (AMD EPYC, Intel Xeon).", "a r²SCAN relaxation in VASP, with the guest's force constants, 6 runs (128 to 129 atoms): 2,470 to 4,125 s each on 32 vCPUs (AMD EPYC).", "a r²SCAN search for a saddle in VASP, with the guest's force constants and a descent to its ends, 10 runs (129 atoms): 2,600 to 18,348 s each on 32 vCPUs (AMD EPYC).", "a r²SCAN search for a saddle in VASP, from an elastic band, with the guest's force constants and a descent to its ends, 2 runs (129 atoms): 7,054 to 13,139 s each on 32 vCPUs (AMD EPYC).", "PBEsol single points in VASP, with and without spin, 4 runs (128 to 129 atoms): 2,136 to 3,826 s each on 16 vCPUs (AMD EPYC, Intel Xeon).", "a search for single sites' forms with the learned potential PET-MAD-S 1.6, which only proposes structures, 2 runs (127 atoms): 418 to 723 s each on 4 vCPUs (AMD EPYC).", "a search for single sites' forms with the learned potential PET-OMat-S 1.0, which only proposes structures, 2 runs (127 atoms): 180 to 318 s each on 4 vCPUs (AMD EPYC).", "a r²SCAN relaxation in VASP, 2 runs (127 atoms): 1,200 to 1,360 s each on 32 vCPUs (AMD EPYC).", "a search for the guest's forms at a vacancy with the learned potential PET-OMat-S 1.0, which only proposes structures, 4 runs (128 atoms): 117 to 250 s each on 8 vCPUs (AMD EPYC, Intel Xeon).", "a search for the guest's forms at a vacancy with the learned potential PET-MAD-S 1.6, which only proposes structures, 2 runs (128 atoms): 256 to 343 s each on 8 vCPUs (AMD EPYC)."]}